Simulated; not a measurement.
{"material": "amorphous Si₆₃Sc₃₀Ti₇ oxynitride with 38% N", "family": "silicate, aluminate and oxynitride glasses", "design": {"Al": 0, "Mg": 0, "Sr": 0, "La": 0, "Y": 0, "Sc": 30, "Ta": 0, "Ti": 7, "nitrogen": 38}, "nominal_atomic_percent": {"Si": 24.66, "Sc": 11.74, "Ti": 2.74, "O": 37.73, "N": 23.12}, "method": "One small cell of this glass, which a learned potential quenched from the melt. r²SCAN in the DFT code relaxed the atoms without spin, in a cell whose volume the potential had set, and HSE06 was run on the result. A gap lies between a cell's highest filled and lowest empty levels at Γ, so tail and defect states count. The formation energy is from the elements' crystals and O₂ and N₂ molecules, with no correction. The quench is many orders of magnitude faster than any real melt's, and the glass has no hydrogen or pores, so a deposited film may be denser or lighter. This composition may crystallise, unmix or lose nitrogen when it is really melted.", "check_against_measurements": "None of these values has been checked against measurements.", "atoms_in_the_cell": {"N": 19, "O": 31, "Sc": 9, "Si": 20, "Ti": 3}, "shows_crystalline_order": false, "formation_energy_ev_per_atom": -2.372, "r2scan_gap_ev": 2.237, "hse06_gap_ev": 3.326, "relaxation": {"converged": true, "steps": 7, "energy_change_ev": -0.2, "largest_force_left_ev_per_angstrom": 0.055}, "structure_from_the_learned_potential": {"cubic_cell_side_angstrom": 10.068, "positions_angstrom": {"N": [[0.709, 6.483, 1.019], [4.231, 1.932, 7.116], [5.757, 6.744, 8.23], [6.179, 2.97, 9.156], [9.843, 5.151, 3.439], [1.183, 1.813, 9.688], [2.206, 2.607, 4.723], [5.772, 0.052, 5.783], [7.356, 6.672, 3.728], [7.884, 1.638, 7.357], [3.931, 2.058, 10.001], [4.695, 6.958, 3.29], [8.222, 9.107, 5.751], [2.856, 0.268, 5.976], [4.205, 5.765, 0.272], [0.818, 0.113, 4.24], [4.781, 7.24, 5.9], [6.536, 0.32, 9.86], [2.987, 5.313, 4.947]], "O": [[5.901, 4.787, 2.081], [1.984, 1.481, 2.159], [9.193, 0.043, 1.658], [7.29, 5.579, 10.062], [4.297, 9.973, 1.279], [1.902, 9.004, 0.884], [1.882, 4.522, 9.17], [4.152, 4.324, 8.04], [8.691, 7.947, 0.442], [4.157, 3.303, 3.307], [7.844, 3.438, 3.021], [9.626, 3.748, 8.184], [8.376, 2.195, 10.061], [9.19, 3.408, 5.521], [7.651, 1.376, 4.627], [9.668, 7.912, 3.202], [10.057, 2.393, 3.275], [5.93, 4.626, 4.664], [3.063, 6.794, 8.062], [2.112, 4.367, 2.383], [1.633, 2.664, 7.226], [9.375, 6.689, 5.526], [9.74, 4.06, 1.011], [9.113, 7.375, 7.977], [6.94, 9.338, 2.815], [5.916, 7.742, 0.769], [0.788, 8.644, 6.472], [7.365, 4.413, 7.055], [5.866, 2.15, 1.787], [4.317, 9.162, 7.915], [2.542, 8.057, 4.494]], "Sc": [[9.211, 6.182, 9.484], [6.135, 2.707, 3.779], [4.151, 3.851, 1.393], [8.884, 9.931, 3.737], [5.676, 5.238, 6.659], [9.917, 1.957, 1.165], [7.355, 3.762, 0.921], [3.985, 7.887, 1.506], [6.237, 8.334, 4.603]], "Si": [[9.015, 6.576, 3.959], [3.624, 6.813, 4.683], [1.381, 1.557, 3.689], [8.512, 3.306, 7.008], [7.383, 0.537, 6.047], [4.635, 2.773, 8.539], [9.183, 3.649, 3.926], [5.996, 5.752, 3.414], [5.251, 1.104, 0.669], [5.851, 6.397, 9.858], [3.245, 5.428, 8.936], [9.344, 7.996, 6.508], [4.47, 7.572, 7.544], [4.408, 0.234, 6.712], [0.617, 5.064, 1.925], [1.737, 9.244, 5.298], [2.682, 1.96, 6.25], [2.824, 4.033, 3.963], [7.256, 1.665, 9.0], [1.059, 3.157, 8.638]], "Ti": [[2.465, 0.776, 0.527], [7.381, 9.127, 1.06], [0.248, 8.217, 1.423]]}}, "structure_relaxed_by_dft": {"cubic_cell_side_angstrom": 10.068, "positions_angstrom": {"N": [[0.724, 6.478, 1.054], [4.261, 1.918, 7.108], [5.738, 6.73, 8.199], [6.187, 2.96, 9.181], [9.814, 5.153, 3.439], [1.209, 1.794, 9.667], [2.244, 2.592, 4.703], [5.798, 10.039, 5.879], [7.339, 6.665, 3.793], [7.886, 1.629, 7.365], [3.947, 2.045, 9.985], [4.681, 6.961, 3.283], [8.261, 9.125, 5.725], [2.874, 0.25, 5.973], [4.208, 5.757, 0.246], [0.796, 0.124, 4.261], [4.722, 7.28, 5.896], [6.573, 0.342, 9.904], [2.97, 5.323, 4.947]], "O": [[5.921, 4.805, 2.057], [1.922, 1.454, 2.147], [9.161, 0.063, 1.664], [7.299, 5.586, 10.043], [4.303, 9.997, 1.296], [1.966, 8.99, 0.931], [1.889, 4.501, 9.15], [4.168, 4.315, 8.021], [8.742, 7.979, 0.452], [4.147, 3.327, 3.282], [7.844, 3.424, 3.019], [9.636, 3.713, 8.155], [8.399, 2.197, 0.002], [9.166, 3.399, 5.515], [7.594, 1.38, 4.64], [9.651, 7.905, 3.189], [10.059, 2.405, 3.277], [5.885, 4.627, 4.635], [3.039, 6.771, 8.053], [2.09, 4.351, 2.386], [1.663, 2.654, 7.207], [9.399, 6.699, 5.531], [9.735, 4.061, 1.012], [9.126, 7.409, 7.964], [6.932, 9.34, 2.809], [5.921, 7.733, 0.735], [0.813, 8.632, 6.473], [7.345, 4.381, 7.047], [5.855, 2.187, 1.783], [4.257, 9.156, 7.97], [2.502, 8.057, 4.45]], "Sc": [[9.178, 6.273, 9.487], [6.123, 2.739, 3.772], [4.195, 3.849, 1.395], [8.842, 9.962, 3.736], [5.687, 5.265, 6.636], [9.941, 1.942, 1.163], [7.393, 3.775, 0.922], [4.018, 7.906, 1.508], [6.202, 8.332, 4.623]], "Si": [[9.002, 6.581, 3.978], [3.589, 6.827, 4.673], [1.372, 1.556, 3.702], [8.5, 3.285, 7.002], [7.389, 0.525, 6.063], [4.646, 2.777, 8.533], [9.175, 3.644, 3.93], [5.987, 5.765, 3.4], [5.26, 1.118, 0.671], [5.843, 6.385, 9.828], [3.25, 5.412, 8.908], [9.368, 8.014, 6.487], [4.436, 7.576, 7.551], [4.408, 0.202, 6.752], [0.607, 5.05, 1.949], [1.736, 9.242, 5.289], [2.714, 1.942, 6.236], [2.82, 4.046, 3.968], [7.279, 1.672, 9.011], [1.063, 3.142, 8.608]], "Ti": [[2.462, 0.76, 0.537], [7.4, 9.146, 1.08], [0.285, 8.199, 1.459]]}}, "run_times": ["a learned potential's quench at 7 K/ps in LAMMPS, 4 melts to a run, 4 runs (401 atoms): 3,902 to 4,512 s each on 4 vCPUs (AMD EPYC).", "a learned potential's quench of 6 small cells in LAMMPS (79 atoms): 229 s on 4 vCPUs (AMD EPYC).", "r²SCAN relaxation, 6 runs (79 to 82 atoms): 23 to 116 s each on 16 vCPUs (AMD EPYC, Intel Xeon).", "r²SCAN single point, 6 runs (79 to 82 atoms): 5 to 22 s each on 16 vCPUs (AMD EPYC, Intel Xeon).", "HSE06 single point, 6 runs (79 to 82 atoms): 11 to 42 s each on 16 vCPUs (AMD EPYC, Intel Xeon)."]}